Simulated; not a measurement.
{"material": "P6₃/mmc C(0001) on I4₁/amd HfSiO₄(100)", "family": "metals on semiconductors and insulators", "design": {"substrate": "HfSiO4", "film": "C P6_3/mmc", "fit": 1}, "method": "One abrupt interface between two stoichiometric slabs in vacuum, at 0 K, with the film strained to the substrate. Indices are on the axes of each space group's standard setting. Each crystal was relaxed beforehand in r²SCAN+rVV10 in VASP. The learned potential PET-MAD ranked its faces and endings, and with D3 chose the arrangement, and but for magnetic metals and some other magnets set the film's thinning and inner displacements and each slab's far face, which DFT holds as they are. r²SCAN+rVV10 in our DFT code (PAW, 480 eV, dipole correction) relaxed up to 6 Å on each side of the interface, and the same atoms of each slab alone, for up to three pairs of endings. The values are those of the pair with the highest work of separation less the cost of its two cuts, which is the potential's less what the bare slabs gain in DFT. Band edges are those of the unstrained bulk crystals in HSE06, plus any spin–orbit shift from r²SCAN in VASP, lined up by the atoms' potentials in each slab's middle, and followed to the interface along any field there.", "check_against_measurements": {"summary": "The barriers were compared with published measurements on 249 pairs, whatever face was measured and with a pair's two barriers related by its measured gap, and were 0.45 eV off for electrons and 0.53 for holes (root mean square), with the largest misses on wide gaps. Their differences between two substrates under one metal beat predicting none, though for electrons only narrowly without the gaps of over 5 eV, but those between two metals on one substrate didn't: they were 0.44 eV off against 0.38, though 70% of those measured at 0.2 eV or more had the right sign. The works were compared with those of 62 pairs, mostly from liquid drops on ceramics or glass and then raised by 28% (the median by which the solid metals' calculated surface energies exceed their liquids' measured surface tensions), and were 0.76 J/m² too high on average, most of all on nitrides, SiC and diamond, and their differences were worse than predicting none (1.04 against 0.54 J/m²). The dipole is unchecked. Where two metals' barriers were calculated to differ by 0.65 eV or more, the measured difference was typically a third of that, so a ranking of metals is the calculation's, and may not hold in real contacts. The 25 electron barriers that were calculated at 0.6 eV or less, with 1.5 eV or more for holes, were 0.5 eV too low on average. About a fifth of the library was added after this comparison: most of its magnets, ordered alloys and semimetals, every crystal of over 24 atoms, and those with Pr, Nd or a noble gas. Eleven electron barriers with those metals, seven of them Cr's, were then 0.77 eV off, or 0.43 without Cr on BN, which was 2.2 eV too low. Three more were stopped unfinished.", "properties": {"electron barrier": {"bar": "missed, with an error in a change of substrate of 0.63 eV, against a bar of 0.40 and 1.31 for predicting no change", "least_change_taken_as_resolved": "0.65 eV"}, "hole barrier": {"bar": "missed, with an error in a change of substrate of 0.80 eV, against a bar of 0.40 and 1.71 for predicting no change", "least_change_taken_as_resolved": "0.8 eV"}}, "failed": {"a barrier's change between two metals on one substrate": "an error of 0.44 eV, against a bar of 0.40 and 0.38 for predicting no change", "work of separation": "an error in a change of 1.04 J/m², against a bar of 0.45 and 0.54 for predicting no change"}}, "known_limit": "Against measurements of liquid metals on crystals with a gap, this method's works of separation did worse than predicting no change. They are those of ideal, clean faces, and can be many times the measured ones, above all on diamond, SiC and nitrides.", "warnings": ["Nothing tests how far the two crystals would react in time, or whether this interface could be grown. Other faces, endings or oxygen contents can give very different values."], "caution": "Some of these results are doubtful; see the notes after them.", "substrate": {"formula": "HfSiO4", "space_group": "I4_1/amd", "lattice_lengths_A": [6.557, 6.557, 5.963], "face": "(100)", "cells_in_the_ending": 1, "outer_planes_before_relaxing": "O₂, Hf₂Si₂O₄ at 1.2 Å, O₂ at 2.4 Å", "on_the_relaxed_bare_face": "each element's outermost atom lies at a depth of 0.0 Å for O, 1.1 Å for Si and 1.2 Å for Hf", "hse06_gap_eV": 7.29, "r2scan_rvv10_gap_without_spin_orbit_coupling_eV": 6.06, "spin_orbit_coupling_included": true, "bare_ionisation_energy_eV": 9.16, "bare_electron_affinity_eV": 1.87}, "film": {"formula": "C", "space_group": "P6_3/mmc", "lattice_lengths_A": [2.456, 2.456, 6.64], "face": "(0001)", "cells_in_the_ending": 1, "outer_planes_before_relaxing": "C₂, C₂ at 3.3 Å", "note": "The lattice lengths are the unstrained crystal's, and the bare levels the strained film's.", "bare_work_function_eV": 4.25}, "fit": "15 cells of C(0001) on 2 of HfSiO₄(100), with [2-750] along [01-1], in 78.2 Å² and 264 atoms; the film is strained by +2.8% and −2.9% in the plane and +0.1% along its normal", "values": {"electron_barrier_eV": 2.58, "hole_barrier_eV": 4.71, "work_of_separation_J_per_m2": 0.33, "shortest_distance_across_A": 2.95, "interface_dipole_eV": -0.2}, "standard_errors": {"electron_barrier_eV": 0.07, "hole_barrier_eV": 0.07, "interface_dipole_eV": 0.07}, "definitions": {"electron_barrier_eV": "The substrate's conduction edge less the Fermi level.", "hole_barrier_eV": "The Fermi level less the substrate's valence edge.", "work_of_separation_J_per_m2": "The energy to part the interface into two relaxed slabs, with the film still strained.", "shortest_distance_across_A": "The shortest distance between an atom of the substrate and one of the film.", "interface_dipole_eV": "How far joining raises the film's levels against the substrate's, from where a common vacuum level puts them.", "standard_errors": "Rough allowances for tied endings, a field in a slab, charge in r²SCAN's bands or a semimetal's gap on the k-mesh. They aren't statistical, and leave out the method's own error."}, "search": ["the learned potential PET-MAD, with D3's dispersion, relaxed 32 placings, and has a work of separation of 0.29 J/m² for this one", "HfSiO₄ ends, before relaxing and in one cell of its face, in O₂, Hf₂Si₂O₄ at 1.2 Å, O₂ at 2.4 Å", "C ends, before relaxing and in one cell of its face, in C₂, C₂ at 3.3 Å"], "other_endings": [], "bonding": "shortest distance across 2.95 Å (C–O, the film's atom first); contacts within 1.17 times their covalent radii and 0.7 Å of both atoms' shortest: none", "structure": {"cell_A": [[5.963, 6.557, 0.0], [-5.963, 6.557, 0.0], [0.0, 0.0, 46.08]], "symbols": "O O Hf Hf Si Si O O O O O O O O Hf Hf Si Si O O O O O O O O Hf Hf Si Si O O O O O O O O Hf Hf Si Si O O O O O O O O Hf Hf Si Si O O O O O O O O Hf Hf Si Si O O O O O O O O Hf Hf Si Si O O O O O O O O Hf Hf Si Si O O O O O O O O Hf Hf Si Si O O O O O O O O Hf Hf Si Si O O O O O O O O Hf Hf Si Si O O O O O O O O Hf Hf Si Si O O O O O O C C C C C C C C C C C C C C C C C C C C C C C C C C C C C C C C C C C C C C C C C C C C C C C C C C C C C C C C C C C C C C C C C C C C C C C C C C C C C C C C C C C C C C C C C C C C C C C C C C C C C C C C C C C C C C C C C C C C C C C C", "substrate_atoms": 144, "positions_from_the_learned_potential_A": [[-1.24, 9.83, 6.97], [-0.25, 6.56, 6.97], [-4.54, 6.56, 8.21], [-2.91, 9.83, 8.21], [-0.04, 3.28, 8.03], [-1.46, 6.55, 8.03], [1.11, 2.09, 8.03], [-2.6, 7.74, 8.03], [1.11, 4.46, 8.02], [3.36, 5.37, 8.03], [-0.48, 6.56, 9.38], [-1.02, 9.84, 9.38], [1.88, 6.56, 10.23], [2.59, 3.28, 10.23], [-1.47, 9.84, 11.43], [-0.02, 6.56, 11.43], [2.97, 6.56, 11.44], [1.5, 3.28, 11.44], [4.04, 5.34, 11.44], [0.43, 4.49, 11.44], [-1.92, 7.77, 11.44], [0.43, 2.06, 11.44], [2.57, 3.28, 12.65], [1.9, 6.56, 12.65], [-1.08, 9.84, 13.51], [5.55, 6.56, 13.51], [1.49, 6.56, 14.72], [-2.98, 9.84, 14.72], [0.0, 3.28, 14.72], [4.47, 6.56, 14.72], [1.08, 2.07, 14.72], [-2.57, 7.77, 14.72], [1.08, 4.49, 14.72], [3.4, 5.34, 14.72], [-0.41, 6.56, 15.93], [-1.08, 9.84, 15.93], [1.9, 6.56, 16.78], [2.57, 3.28, 16.78], [-1.49, 9.84, 18.0], [-0.0, 6.56, 18.0], [2.98, 6.56, 18.0], [1.49, 3.28, 18.0], [4.06, 5.34, 18.0], [0.41, 4.49, 18.0], [-1.9, 7.77, 18.0], [0.41, 2.07, 18.0], [2.57, 3.28, 19.21], [1.9, 6.56, 19.21], [-1.08, 9.84, 20.06], [5.55, 6.56, 20.06], [1.51, 6.56, 21.27], [2.96, 3.28, 21.27], [-0.01, 3.28, 21.27], [4.48, 6.56, 21.27], [1.06, 2.06, 21.28], [-2.55, 7.77, 21.28], [1.06, 4.49, 21.28], [3.41, 5.34, 21.28], [-0.4, 6.56, 22.49], [-1.09, 9.84, 22.49], [1.96, 6.56, 23.34], [2.51, 3.28, 23.34], [-1.56, 9.84, 24.5], [-5.89, 6.56, 24.5], [-3.02, 6.56, 24.68], [1.53, 3.28, 24.68], [4.09, 5.37, 24.7], [0.38, 4.46, 24.7], [-1.87, 7.74, 24.69], [0.38, 2.09, 24.69], [2.73, 3.28, 25.74], [-4.21, 6.56, 25.74], [-1.24, 3.28, 6.97], [5.71, 6.56, 6.97], [1.42, 6.56, 8.21], [-2.91, 3.28, 8.21], [-0.04, 9.83, 8.03], [4.51, 6.55, 8.03], [1.11, 8.65, 8.03], [3.36, 7.74, 8.03], [1.11, 11.02, 8.02], [-2.6, 5.37, 8.03], [5.49, 6.56, 9.38], [-1.02, 3.28, 9.38], [-4.08, 6.56, 10.23], [2.59, 9.84, 10.23], [-1.47, 3.28, 11.43], [5.94, 6.56, 11.43], [-2.99, 6.56, 11.44], [1.5, 9.83, 11.44], [-1.92, 5.34, 11.44], [0.43, 11.05, 11.44], [4.04, 7.77, 11.44], [0.43, 8.62, 11.44], [2.57, 9.84, 12.65], [-4.06, 6.56, 12.65], [-1.08, 3.28, 13.51], [-0.41, 6.56, 13.51], [-4.47, 6.56, 14.72], [2.98, 9.84, 14.72], [-0.0, 9.84, 14.72], [-1.49, 6.56, 14.72], [1.08, 8.62, 14.72], [3.4, 7.77, 14.72], [1.08, 11.05, 14.72], [-2.57, 5.34, 14.72], [5.55, 6.56, 15.93], [-1.08, 3.28, 15.93], [-4.06, 6.56, 16.78], [2.57, 9.84, 16.78], [-1.49, 3.28, 18.0], [-0.0, 13.11, 18.0], [-2.98, 6.56, 18.0], [1.49, 9.84, 18.0], [-1.9, 5.34, 18.0], [0.41, 11.05, 18.0], [4.06, 7.77, 18.0], [0.41, 8.62, 18.0], [2.57, 9.84, 19.21], [-4.06, 6.56, 19.21], [-1.08, 3.28, 20.06], [-0.41, 6.56, 20.06], [-4.45, 6.56, 21.27], [2.96, 9.84, 21.27], [-0.01, 9.84, 21.27], [-1.48, 6.56, 21.27], [1.06, 8.62, 21.28], [3.41, 7.77, 21.28], [1.06, 11.05, 21.28], [-2.55, 5.34, 21.28], [5.56, 6.56, 22.49], [-1.09, 3.28, 22.49], [-4.0, 6.56, 23.34], [2.51, 9.84, 23.34], [-1.56, 3.28, 24.5], [0.07, 6.56, 24.5], [2.94, 6.56, 24.68], [1.53, 9.83, 24.68], [-1.87, 5.37, 24.69], [0.38, 11.02, 24.69], [4.09, 7.74, 24.7], [0.38, 8.65, 24.69], [2.73, 9.83, 25.74], [1.74, 6.56, 25.74], [-2.51, 10.33, 39.11], [-2.51, 8.88, 39.11], [-2.48, 10.27, 35.57], [2.29, 2.98, 35.57], [-2.5, 10.32, 32.1], [-2.5, 8.87, 32.1], [-2.48, 10.23, 28.62], [2.29, 2.93, 28.63], [-1.32, 8.14, 39.11], [-1.32, 6.7, 39.11], [-1.29, 8.09, 35.57], [-2.48, 7.35, 35.57], [-1.3, 8.14, 32.1], [-1.3, 6.69, 32.1], [-1.29, 8.04, 28.58], [-2.48, 7.3, 28.6], [-0.12, 5.96, 39.11], [-0.12, 4.51, 39.11], [-0.1, 5.9, 35.57], [-1.29, 5.16, 35.57], [-0.11, 5.95, 32.09], [-0.11, 4.5, 32.1], [-0.1, 5.85, 28.57], [-1.29, 5.12, 28.58], [1.07, 3.77, 39.11], [1.07, 2.32, 39.11], [1.1, 3.72, 35.57], [-0.1, 2.98, 35.57], [1.08, 3.76, 32.1], [1.08, 2.31, 32.1], [1.1, 3.67, 28.61], [-0.1, 2.93, 28.6], [-3.7, 8.14, 39.11], [-3.7, 6.7, 39.11], [-3.67, 8.09, 35.57], [-4.87, 7.35, 35.57], [-3.69, 8.13, 32.1], [-3.69, 6.69, 32.1], [-3.67, 8.04, 28.62], [-4.87, 7.3, 28.62], [-2.51, 5.96, 39.11], [-2.51, 4.51, 39.11], [-2.48, 5.9, 35.57], [-3.67, 5.16, 35.57], [-2.49, 5.95, 32.1], [-2.49, 4.5, 32.1], [-2.48, 5.85, 28.6], [-3.68, 5.12, 28.62], [-1.32, 3.77, 39.11], [-1.32, 2.32, 39.11], [-1.29, 3.72, 35.57], [-2.48, 2.98, 35.57], [-1.3, 3.76, 32.1], [-1.3, 2.31, 32.1], [-1.29, 3.67, 28.59], [-2.48, 2.93, 28.62], [-0.12, 1.59, 39.11], [-0.12, 0.14, 39.11], [-0.1, 1.53, 35.57], [4.67, 7.35, 35.57], [-0.11, 1.57, 32.1], [-0.11, 0.13, 32.1], [-0.1, 1.48, 28.61], [4.67, 7.3, 28.6], [-4.89, 5.96, 39.11], [1.07, 11.07, 39.11], [-4.87, 5.9, 35.57], [-0.1, 11.72, 35.57], [-4.88, 5.95, 32.1], [1.08, 11.06, 32.1], [-4.87, 5.86, 28.62], [-0.09, 11.68, 28.6], [2.26, 10.33, 39.11], [2.26, 8.88, 39.11], [2.29, 10.27, 35.57], [1.1, 9.54, 35.57], [2.27, 10.32, 32.1], [2.27, 8.88, 32.1], [2.29, 10.23, 28.63], [1.1, 9.49, 28.61], [3.45, 8.14, 39.11], [3.45, 6.7, 39.11], [3.48, 8.09, 35.57], [2.29, 7.35, 35.57], [3.46, 8.14, 32.1], [3.47, 6.69, 32.1], [3.48, 8.04, 28.62], [2.29, 7.3, 28.62], [4.65, 5.96, 39.11], [-1.32, 11.07, 39.11], [4.67, 5.9, 35.57], [3.48, 5.16, 35.57], [4.66, 5.95, 32.11], [-1.3, 11.06, 32.1], [4.67, 5.85, 28.6], [3.48, 5.12, 28.62], [-0.12, 10.33, 39.11], [-0.12, 8.88, 39.11], [-0.1, 10.27, 35.57], [-1.29, 9.54, 35.57], [-0.11, 10.32, 32.1], [-0.11, 8.87, 32.1], [-0.1, 10.23, 28.6], [-1.29, 9.49, 28.59], [1.07, 8.14, 39.11], [1.07, 6.7, 39.11], [1.1, 8.09, 35.57], [-0.1, 7.35, 35.57], [1.08, 8.13, 32.1], [1.08, 6.68, 32.1], [1.1, 8.04, 28.6], [-0.1, 7.3, 28.58], [2.26, 5.96, 39.11], [2.26, 4.51, 39.11], [2.29, 5.9, 35.57], [1.1, 5.16, 35.57], [2.27, 5.95, 32.1], [2.27, 4.5, 32.1], [2.29, 5.85, 28.62], [1.1, 5.12, 28.6]], "relaxed_positions_A": [[-1.24, 9.83, 6.97], [-0.25, 6.56, 6.97], [-4.54, 6.56, 8.21], [-2.91, 9.83, 8.21], [-0.04, 3.28, 8.03], [-1.46, 6.55, 8.03], [1.11, 2.09, 8.03], [-2.6, 7.74, 8.03], [1.11, 4.46, 8.02], [3.36, 5.37, 8.03], [-0.48, 6.56, 9.38], [-1.02, 9.84, 9.38], [1.88, 6.56, 10.23], [2.59, 3.28, 10.23], [-1.47, 9.84, 11.43], [-0.02, 6.56, 11.43], [2.97, 6.56, 11.44], [1.5, 3.28, 11.44], [4.04, 5.34, 11.44], [0.43, 4.49, 11.44], [-1.92, 7.77, 11.44], [0.43, 2.06, 11.44], [2.57, 3.28, 12.65], [1.9, 6.56, 12.65], [-1.08, 9.84, 13.51], [5.55, 6.56, 13.51], [1.49, 6.56, 14.72], [-2.98, 9.84, 14.72], [0.0, 3.28, 14.72], [4.47, 6.56, 14.72], [1.08, 2.07, 14.72], [-2.57, 7.77, 14.72], [1.08, 4.49, 14.72], [3.4, 5.34, 14.72], [-0.41, 6.56, 15.93], [-1.08, 9.84, 15.93], [1.9, 6.56, 16.78], [2.57, 3.28, 16.78], [-1.49, 9.84, 18.0], [0.0, 6.56, 18.0], [2.98, 6.56, 18.0], [1.49, 3.28, 18.0], [4.06, 5.34, 18.0], [0.41, 4.49, 18.0], [-1.9, 7.77, 18.0], [0.41, 2.07, 18.0], [2.57, 3.28, 19.21], [1.9, 6.56, 19.21], [-1.08, 9.84, 20.06], [5.55, 6.56, 20.06], [1.51, 6.56, 21.28], [2.96, 3.28, 21.28], [-0.01, 3.28, 21.28], [4.48, 6.56, 21.28], [1.06, 2.06, 21.28], [-2.55, 7.78, 21.28], [1.06, 4.5, 21.28], [3.41, 5.34, 21.28], [-0.39, 6.56, 22.5], [-1.1, 9.84, 22.5], [1.96, 6.56, 23.34], [2.5, 3.28, 23.33], [-1.55, 9.84, 24.52], [-5.91, 6.56, 24.52], [-3.02, 6.56, 24.68], [1.52, 3.28, 24.68], [4.09, 5.38, 24.69], [0.37, 4.46, 24.69], [-1.87, 7.74, 24.69], [0.37, 2.1, 24.69], [2.73, 3.29, 25.73], [-4.23, 6.56, 25.73], [-1.24, 3.28, 6.97], [5.71, 6.56, 6.97], [1.42, 6.56, 8.21], [-2.91, 3.28, 8.21], [-0.04, 9.83, 8.03], [4.51, 6.55, 8.03], [1.11, 8.65, 8.03], [3.36, 7.74, 8.03], [1.11, 11.02, 8.02], [-2.6, 5.37, 8.03], [5.49, 6.56, 9.38], [-1.02, 3.28, 9.38], [-4.08, 6.56, 10.23], [2.59, 9.84, 10.23], [-1.47, 3.28, 11.43], [5.94, 6.56, 11.43], [-2.99, 6.56, 11.44], [1.5, 9.83, 11.44], [-1.92, 5.34, 11.44], [0.43, 11.05, 11.44], [4.04, 7.77, 11.44], [0.43, 8.62, 11.44], [2.57, 9.84, 12.65], [-4.06, 6.56, 12.65], [-1.08, 3.28, 13.51], [-0.41, 6.56, 13.51], [-4.47, 6.56, 14.72], [2.98, 9.84, 14.72], [0.0, 9.84, 14.72], [-1.49, 6.56, 14.72], [1.08, 8.62, 14.72], [3.4, 7.77, 14.72], [1.08, 11.05, 14.72], [-2.57, 5.34, 14.72], [5.55, 6.56, 15.93], [-1.08, 3.28, 15.93], [-4.06, 6.56, 16.78], [2.57, 9.84, 16.78], [-1.49, 3.28, 18.0], [0.0, 13.11, 18.0], [-2.98, 6.56, 18.0], [1.49, 9.84, 18.0], [-1.9, 5.34, 18.0], [0.41, 11.05, 18.0], [4.06, 7.77, 18.0], [0.41, 8.62, 18.0], [2.57, 9.84, 19.21], [-4.06, 6.56, 19.21], [-1.08, 3.28, 20.06], [-0.41, 6.56, 20.06], [-4.45, 6.56, 21.28], [2.96, 9.84, 21.28], [-0.01, 9.84, 21.28], [-1.48, 6.56, 21.28], [1.06, 8.62, 21.28], [3.41, 7.78, 21.28], [1.06, 11.05, 21.28], [-2.55, 5.34, 21.28], [5.57, 6.56, 22.49], [-1.1, 3.28, 22.5], [-4.0, 6.56, 23.34], [2.5, 9.84, 23.33], [-1.55, 3.28, 24.52], [0.06, 6.56, 24.52], [2.95, 6.56, 24.68], [1.52, 9.84, 24.68], [-1.87, 5.38, 24.69], [0.37, 11.02, 24.69], [4.09, 7.74, 24.69], [0.37, 8.66, 24.69], [2.73, 9.84, 25.73], [1.74, 6.56, 25.73], [-2.52, 10.27, 38.8], [-2.52, 8.82, 38.8], [-2.5, 10.21, 35.26], [2.27, 2.92, 35.26], [-2.5, 10.3, 31.95], [-2.5, 8.85, 31.95], [-2.49, 10.21, 28.61], [2.29, 2.92, 28.62], [-1.33, 8.08, 38.8], [-1.33, 6.64, 38.8], [-1.3, 8.03, 35.26], [-2.5, 7.29, 35.26], [-1.31, 8.11, 31.94], [-1.31, 6.66, 31.94], [-1.29, 8.03, 28.55], [-2.49, 7.29, 28.58], [-0.14, 5.9, 38.8], [-0.14, 4.45, 38.8], [-0.11, 5.84, 35.26], [-1.3, 5.1, 35.26], [-0.12, 5.93, 31.94], [-0.12, 4.48, 31.94], [-0.09, 5.84, 28.55], [-1.29, 5.11, 28.56], [1.06, 3.71, 38.8], [1.06, 2.26, 38.8], [1.08, 3.66, 35.26], [-0.11, 2.92, 35.26], [1.07, 3.74, 31.94], [1.08, 2.29, 31.95], [1.1, 3.66, 28.6], [-0.09, 2.92, 28.57], [-3.72, 8.08, 38.8], [-3.71, 6.64, 38.8], [-3.69, 8.03, 35.26], [-4.88, 7.29, 35.26], [-3.7, 8.11, 31.95], [-3.7, 6.66, 31.95], [-3.68, 8.03, 28.62], [-4.87, 7.29, 28.62], [-2.52, 5.9, 38.8], [-2.52, 4.45, 38.8], [-2.5, 5.84, 35.26], [-3.69, 5.1, 35.26], [-2.51, 5.93, 31.94], [-2.5, 4.48, 31.94], [-2.48, 5.84, 28.58], [-3.67, 5.11, 28.62], [-1.33, 3.71, 38.8], [-1.33, 2.26, 38.8], [-1.3, 3.66, 35.26], [-2.5, 2.92, 35.26], [-1.31, 3.74, 31.94], [-1.31, 2.29, 31.94], [-1.29, 3.66, 28.57], [-2.48, 2.92, 28.61], [-0.14, 1.53, 38.8], [-0.14, 0.08, 38.8], [-0.11, 1.47, 35.26], [4.66, 7.29, 35.26], [-0.12, 1.55, 31.95], [-0.12, 0.11, 31.94], [-0.1, 1.47, 28.59], [4.67, 7.29, 28.58], [-4.91, 5.9, 38.8], [1.06, 11.01, 38.8], [-4.88, 5.84, 35.26], [-0.11, 11.66, 35.26], [-4.89, 5.92, 31.95], [1.07, 11.03, 31.95], [-4.86, 5.84, 28.62], [-0.09, 11.66, 28.59], [2.25, 10.27, 38.8], [2.25, 8.82, 38.8], [2.27, 10.21, 35.26], [1.08, 9.48, 35.26], [2.27, 10.3, 31.95], [2.27, 8.85, 31.95], [2.29, 10.22, 28.62], [1.1, 9.48, 28.6], [3.44, 8.08, 38.8], [3.44, 6.64, 38.8], [3.47, 8.03, 35.26], [2.27, 7.29, 35.26], [3.46, 8.11, 31.95], [3.46, 6.66, 31.95], [3.48, 8.03, 28.61], [2.29, 7.29, 28.61], [4.63, 5.9, 38.8], [-1.33, 11.01, 38.8], [4.66, 5.84, 35.26], [3.47, 5.1, 35.26], [4.65, 5.93, 31.94], [-1.31, 11.03, 31.94], [4.67, 5.84, 28.58], [3.48, 5.1, 28.6], [-0.14, 10.27, 38.8], [-0.14, 8.82, 38.8], [-0.11, 10.21, 35.26], [-1.3, 9.48, 35.26], [-0.12, 10.3, 31.94], [-0.12, 8.85, 31.94], [-0.1, 10.21, 28.57], [-1.29, 9.48, 28.57], [1.06, 8.08, 38.8], [1.06, 6.64, 38.8], [1.08, 8.03, 35.26], [-0.11, 7.29, 35.26], [1.07, 8.11, 31.94], [1.07, 6.66, 31.94], [1.1, 8.03, 28.59], [-0.1, 7.29, 28.55], [2.25, 5.9, 38.8], [2.25, 4.45, 38.8], [2.27, 5.84, 35.26], [1.08, 5.1, 35.26], [2.27, 5.93, 31.95], [2.26, 4.48, 31.95], [2.29, 5.85, 28.61], [1.1, 5.11, 28.59]], "largest_force_eV_per_A": 0.151}, "notes_on_the_results": {"warnings": ["C has few states at its Fermi level, which its faces, strain or doping can therefore move, and it's calculated without spin–orbit coupling. On this k-mesh its slab shows a gap of 0.14 eV, within which that level is unsure, and the standard errors allow half of it."]}, "run_times": ["structure search with the learned potential PET-MAD and D3 (264 atoms): 1,202 s on 16 vCPUs (AMD EPYC).", "r²SCAN+rVV10 potentials and edges of a bulk crystal in our DFT code (12 atoms): 7 s on 16 vCPUs (AMD EPYC).", "HSE06 band edges of a bulk crystal in our DFT code (12 atoms): 29 s on 16 vCPUs (Intel Xeon).", "r²SCAN+rVV10 relaxation of a slab in our DFT code, 3 runs (120 to 264 atoms): 83 to 1,162 s each on 16 vCPUs (AMD EPYC, Intel Xeon).", "r²SCAN+rVV10 single point of a slab in our DFT code (264 atoms): 623 s on 60 vCPUs (Intel Xeon).", "r²SCAN+rVV10 single point of a slab in our DFT code, 2 runs (120 to 144 atoms): 150 to 347 s each on 16 vCPUs (AMD EPYC)."]}